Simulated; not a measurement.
{"title": "Diffusion of Au through Nb₂N, as an interstitial", "series": ["Au in conducting nitrides, between the sites", "Guests in Nb₂N, between the sites"], "method": "Plane-wave PAW DFT in our DFT code, in a neutral periodic cell of the ideal crystal, of fixed size, at 0 K, with no zero-point energy or spin–orbit coupling. The learned potential PET-OMat-S 1.0 proposed starting structures, and gives none of the values. r²SCAN relaxed them with quicker settings: a 2×2×2 k-mesh, a smearing of 0.2 eV, coarser grids, larger cores for a host's late metals, and plane waves that fade out around 390 eV. r²SCAN's energies are single points at those structures, on a 6×6×6 mesh (interpolated from a coarser one) with that cutoff at 510 eV and a search for lower electronic and magnetic states, and are extrapolated from a smearing of 0.1 eV to none. PBEsol, RPBE and optB86b-vdW gave single points on the coarse mesh, with spin only where r²SCAN has moments and with those structures stretched to each one's own lattice, and take r²SCAN's correction for the mesh.", "search": "The potential found 21 forms and tried 101 paths between them. r²SCAN then made 27 relaxations, screened the saddles that could matter by single points, and made 16 climbing-image elastic bands, from bent starts. No saddle's vibrations were calculated. The search lets the guest push out a host atom that stays near, but adds no other defect to the ideal crystal. This is diffusion through the perfect lattice, while in a real film grain boundaries are often much faster.", "definitions": "The migration barrier is the highest saddle of the lowest path found on which the guest can travel without end, over the defect's lowest form. The highest saddle over the guest's own element is the solution energy plus the barrier. The guest comes from face-centred cubic Au. A relaxation volume is by how much the defect would swell the crystal at a fixed shape (which the bulk modulus also assumes), and directions are on the conventional cell's three axes.", "known_errors": "Interstitials' barriers in compounds haven't been checked against measurements. In tests, a final mesh 1.6 times as dense moved 9 barriers by 0.01 eV on average (0.4% of their size, and 0.03 eV at most), and 21 vacancies' formation energies by 0.03 eV on average (1.4% of their size, and 0.13 eV at most). Cells of twice the size moved 14 barriers by 0.09 eV on average (3.0% of their size, and 0.39 eV at most), and 12 vacancies' formation energies by 0.07 eV on average (2.3% of their size, and 0.29 eV at most). VASP in our DFT code's place moved 7 barriers by 0.01 eV on average (0.3% of their size, and 0.02 eV at most), and 4 vacancies' formation energies by 0.01 eV on average (0.3% of their size, and 0.02 eV at most). The search can miss a lower path or form. Of 53 routes that a test searched again, twice as hard and with other potentials, 4 ended with a saddle or a resting form over 0.1 eV lower, and 2 with one that much higher, by up to 23% of the barrier. ", "doubts": ["Some of these results are doubtful; see the notes after them."], "host": {"name": "Nb₂N", "structure": "ε-Fe₂N type, a hexagonal metal with half its octahedral holes filled", "space_group": "P-31m (162)", "r²SCAN lattice constants, Å": [5.304, 5.304, 4.977], "r²SCAN bulk modulus, GPa": 270, "supercell": "108 sites, at least 11.72 Å from their images", "formation energy, eV per atom": {"r²SCAN": -1.05, "PBEsol": -1.07, "RPBE": -0.81, "optB86b-vdW": -1.05}, "r²SCAN mean Bader charges, e": {"Nb": 0.89, "N": -1.78}, "r²SCAN chemical potentials, in eV from the pure elements'": {"Nb-rich": {"Nb": 0.0, "N": -3.15}, "N-rich": {"Nb": -1.58, "N": 0.0}}}, "values": {"migration barrier, eV": {"r²SCAN": 1.19, "PBEsol": 1.04, "RPBE": 1.08, "optB86b-vdW": 1.01}, "solution energy, eV": {"r²SCAN": 6.5, "PBEsol": 6.65, "RPBE": 6.46, "optB86b-vdW": 6.44}, "highest saddle over the guest's own element, eV": {"r²SCAN": 7.69, "PBEsol": 7.69, "RPBE": 7.54, "optB86b-vdW": 7.46}, "directions": "That barrier is for travel within the (0 0 1) plane or any equivalent.", "migration barrier in all three dimensions (an upper bound), eV": {"r²SCAN": 2.35, "PBEsol": 2.46, "RPBE": 2.13, "optB86b-vdW": 2.4}, "agreement": "r²SCAN, PBEsol, RPBE and optB86b-vdW put the migration barrier from 1.01 to 1.19 eV, a spread of 15% of r²SCAN's value."}, "rates": {"about": "Each is log₁₀ of a rate in s⁻¹, as ν exp(−E/kT) with that functional's energy. ν is 2.9 THz, the frequency in a sine-shaped well of the limiting hop's r²SCAN height, length and mass. That leaves out the entropy and the number of equivalent hops, which can add two or more decades, and an error of 0.1 eV is 0.75 decades at 400 °C.", "one interstitial's passages over the highest saddle": {"100 °C": {"r²SCAN": -3.6, "PBEsol": -1.6, "RPBE": -2.1, "optB86b-vdW": -1.2}, "400 °C": {"r²SCAN": 3.6, "PBEsol": 4.7, "RPBE": 4.4, "optB86b-vdW": 4.9}, "800 °C": {"r²SCAN": 6.9, "PBEsol": 7.6, "RPBE": 7.4, "optB86b-vdW": 7.7}}}, "the lowest form, in r²SCAN": {"form": "The guest lies off the sites, 0.85 Å from the nearest. Empty or shared sites: N (0.9 Å from the guest), Nb (1.6 Å from the guest), N (2.6 Å from the guest). An atom of Nb (2.4 Å from the guest) lies off the sites, 2.15 Å from an atom of N. An atom of N (2.9 Å from the guest) lies off the sites, 2.13 Å from an atom of Nb. An atom of N (3.3 Å from the guest) lies off the sites, 2.14 Å from an atom of Nb.", "guest's nearest atoms' distances, Å": {"Nb": [2.4, 2.44, 2.48, 2.67, 2.76, 2.89, 2.92], "N": [2.87, 3.11]}, "guest's Bader charge, e": -1.51, "guest's Bader volume, Å³": 21.1, "guest's moment, μB": 0.0, "relaxation volume, Å³": 22.7, "atoms around the guest (x y z from it, Å)": "Nb -1.75 -0.97 1.33; Nb 1.90 1.32 0.80; Nb -0.16 1.49 -1.98; Nb -0.38 -2.13 -1.57; Nb 1.52 -2.10 0.94; N 0.57 -0.52 -2.76; Nb 2.35 -0.55 -1.59; Nb -1.23 2.49 0.87; N -2.17 -2.19 -0.38; N -2.11 0.97 2.19; N 0.60 2.52 2.00; Nb -2.93 -0.53 -1.59; Nb -0.27 1.00 3.33"}, "the highest saddle, in r²SCAN": {"on a hop in which": "the guest moves 1.44 Å", "guest's nearest atoms' distances, Å": {"Nb": [2.35, 2.35, 2.69, 2.69, 2.69, 2.69], "N": [2.76, 2.76, 3.0, 3.0, 3.0, 3.0]}, "guest's Bader charge, e": -1.05, "guest's Bader volume, Å³": 18.6, "guest's moment, μB": 0.0, "relaxation volume, Å³": 20.1, "atoms around the guest (x y z from it, Å)": "Nb 1.46 0.00 -1.84; Nb -1.46 0.00 1.85; Nb -1.82 -1.51 -1.28; Nb -1.82 1.51 -1.28; Nb 1.82 -1.51 1.28; Nb 1.82 1.51 1.28; N -2.76 0.00 -0.01; N 2.76 0.00 0.01; N -0.04 -1.54 2.58; N -0.04 1.54 2.58; N 0.04 -1.54 -2.58; N 0.04 1.54 -2.58; Nb -0.87 3.01 1.27; Nb -0.87 -3.02 1.27; Nb 0.88 3.02 -1.27; Nb 0.88 -3.02 -1.28"}, "path": {"about": "Energies here are r²SCAN's with the quicker settings, over form A, which is the lowest with the final ones. These hops can be repeated without end, and each round advances the guest by 2.65 Å along [1 0 0] on average.", "forms": {"A": {"energy, eV": 0.0, "form": "The guest lies off the sites, 0.85 Å from the nearest. Empty or shared sites: N (0.9 Å from the guest), Nb (1.6 Å from the guest), N (2.6 Å from the guest). An atom of Nb (2.4 Å from the guest) lies off the sites, 2.15 Å from an atom of N. An atom of N (2.9 Å from the guest) lies off the sites, 2.13 Å from an atom of Nb. An atom of N (3.3 Å from the guest) lies off the sites, 2.14 Å from an atom of Nb."}, "B": {"energy, eV": 0.51, "form": "The guest lies off the sites, 1.68 Å from the nearest. Empty or shared sites: Nb (1.7 Å from the guest), Nb (1.7 Å from the guest). An atom of Nb (2.4 Å from the guest) lies off the sites, 2.12 Å from an atom of N. An atom of Nb (2.4 Å from the guest) lies off the sites, 2.12 Å from an atom of N."}}, "hops": [{"from": "B", "to": "B", "in which": "the guest moves 1.44 Å", "top, eV": 1.23}, {"from": "B", "to": "B", "in which": "the guest moves 1.4 Å", "top, eV": 0.88}]}, "notes_on_the_results": {"doubts": ["With the quicker settings r²SCAN also found a structure 0.60 eV under the lowest interstitial, in which the defect has come apart or disordered the host. It isn't counted."]}, "run_times": ["r²SCAN relaxation of the perfect supercell, in our DFT code (108 atoms): 61 s on 16 vCPUs (AMD EPYC).", "r²SCAN single points at the full cutoff, on the fine mesh with a search for lower electronic states, and on the coarse mesh, in our DFT code, 6 runs (108 to 109 atoms): 679 to 2,877 s each on 16 vCPUs (AMD EPYC, Intel Xeon).", "single points in PBEsol, RPBE, optB86b-vdW, in our DFT code, 2 runs (108 to 109 atoms): 146 to 1,264 s each on 8 vCPUs (AMD EPYC, AMD EPYC 9755).", "relaxations of a reference crystal or molecule in each functional, in our DFT code, 8 runs (1 to 9 atoms): 7 to 87 s each on 8 vCPUs (AMD EPYC, Intel Xeon).", "a search for forms and paths with the learned potential PET-OMat-S 1.0, which only proposes structures (109 atoms): 1,502 s on 8 vCPUs (Intel Xeon).", "a stretch of the search for the lowest path, which is many r²SCAN relaxations and elastic bands, in our DFT code, 4 runs (109 atoms): 2,397 to 3,421 s each on 16 vCPUs (AMD EPYC, Intel Xeon)."]}